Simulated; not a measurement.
{"series": "The 180° wall on (11-20), the armchair inversion boundary, in AlN with about 50% of its Al replaced, in arrangement 1", "what_changes": "the guests", "about": "These values are gathered from the members' own records, and the series may have further members that aren't given here. A pair of members is compared in the methods that have both. The methods disagree on it if two put it in opposite orders, each by more than any stated margin, and it's otherwise too close to tell if one is within that margin. Signs are counted likewise. A percentage is null where the mean size is within the margin. Agreement between methods doesn't show that they're right.", "quantities": [{"quantity": "the wall's energy, in mJ/m²", "methods_and_checks": ["Plane-wave PAW DFT at 0 K in the DFT code. The structures are r²SCAN+rVV10's, and the other methods are single points on those, scaled to their own lattices. No directly measured wall energy was found to check these against."], "members": [{"member": "Ga", "r²SCAN+rVV10": 355.0, "r²SCAN": 337.0, "PBEsol": 338.0, "LDA": 360.0, "HSE06": 335.0}, {"member": "Mg and Hf in the ratio 1:1", "r²SCAN+rVV10": 209.0, "r²SCAN": 203.0, "PBEsol": 195.0, "LDA": 204.0, "HSE06": 197.0}, {"member": "Mg and Ti in the ratio 1:1", "r²SCAN+rVV10": 215.0, "r²SCAN": 206.0, "PBEsol": 200.0, "LDA": 211.0, "HSE06": 202.0}, {"member": "Mg and Zr in the ratio 1:1", "note": "As those two cells relaxed, 2 of their 120 rows moved by over a third of a reversal, so the walls aren't all flat.", "r²SCAN+rVV10": 173.0, "r²SCAN": 167.0, "PBEsol": 162.0, "LDA": 170.0, "HSE06": 162.0}, {"member": "Sc", "r²SCAN+rVV10": 125.0, "r²SCAN": 123.0, "PBEsol": 118.0, "LDA": 122.0, "HSE06": 119.0}, {"member": "Sc and Ga in the ratio 1:1", "r²SCAN+rVV10": 234.0, "r²SCAN": 222.0, "PBEsol": 218.0, "LDA": 231.0, "HSE06": 219.0}, {"member": "Sc and Y in the ratio 1:1", "r²SCAN+rVV10": 171.0, "r²SCAN": 166.0, "PBEsol": 158.0, "LDA": 166.0, "HSE06": 160.0}], "agreement": {"margin": 10.0, "all methods": {"on_each_member's_sign": {"agree": 7, "disagree": 0}, "on_each_pair's_order": {"agree": 19, "disagree": 0, "too_close_to_tell": 2}}, "r²SCAN against r²SCAN+rVV10": {"on_each_member's_sign": {"agree": 7, "disagree": 0}, "on_each_pair's_order": {"agree": 19, "disagree": 0, "too_close_to_tell": 2}, "mean_difference": -8.29, "mean_absolute_difference_as_percent_of_the_mean_size": 3.9, "mean_absolute_difference_in_changes_between_members_as_percent_of_their_mean_size": 7.6}, "PBEsol against r²SCAN+rVV10": {"on_each_member's_sign": {"agree": 7, "disagree": 0}, "on_each_pair's_order": {"agree": 19, "disagree": 0, "too_close_to_tell": 2}, "mean_difference": -13.3, "mean_absolute_difference_as_percent_of_the_mean_size": 6.3, "mean_absolute_difference_in_changes_between_members_as_percent_of_their_mean_size": 4.9}, "LDA against r²SCAN+rVV10": {"on_each_member's_sign": {"agree": 7, "disagree": 0}, "on_each_pair's_order": {"agree": 19, "disagree": 0, "too_close_to_tell": 2}, "mean_difference": -2.57, "mean_absolute_difference_as_percent_of_the_mean_size": 1.9, "mean_absolute_difference_in_changes_between_members_as_percent_of_their_mean_size": 4.1}, "HSE06 against r²SCAN+rVV10": {"on_each_member's_sign": {"agree": 7, "disagree": 0}, "on_each_pair's_order": {"agree": 19, "disagree": 0, "too_close_to_tell": 2}, "mean_difference": -12.6, "mean_absolute_difference_as_percent_of_the_mean_size": 5.9, "mean_absolute_difference_in_changes_between_members_as_percent_of_their_mean_size": 6.1}}}, {"quantity": "the mean barrier to one step of the wall, in mJ/m²", "methods_and_checks": ["Plane-wave PAW DFT at 0 K in the DFT code. The structures are r²SCAN+rVV10's, and the other methods are single points on those, scaled to their own lattices. These barriers are for a periodic cell, and none has been checked against a measurement. In AlN eight defects' effects on one changed by 100% of their mean size, on average, in a cell of twice the area. The wall was held flat, so that all the rows of atoms in one plane reverse together. A wall that moves row by row meets lower barriers."], "members": [{"member": "Ga", "r²SCAN+rVV10": 330.0, "r²SCAN": 330.0, "PBEsol": 305.0, "LDA": 321.0, "HSE06": 330.0}, {"member": "Mg and Hf in the ratio 1:1", "r²SCAN+rVV10": 108.0, "r²SCAN": 110.0, "PBEsol": 98.0, "LDA": 102.0, "HSE06": 108.0}, {"member": "Mg and Ti in the ratio 1:1", "r²SCAN+rVV10": 152.0, "r²SCAN": 155.0, "PBEsol": 140.0, "LDA": 145.0, "HSE06": 155.0}, {"member": "Mg and Zr in the ratio 1:1", "note": "As those two cells relaxed, 2 of their 120 rows moved by over a third of a reversal, so the walls aren't all flat.", "r²SCAN+rVV10": 105.0, "r²SCAN": 106.0, "PBEsol": 93.0, "LDA": 98.0, "HSE06": 103.0}, {"member": "Sc and Ga in the ratio 1:1", "r²SCAN+rVV10": 212.0, "r²SCAN": 213.0, "PBEsol": 193.0, "LDA": 202.0, "HSE06": 210.0}, {"member": "Sc and Y in the ratio 1:1", "r²SCAN+rVV10": 127.0, "r²SCAN": 128.0, "PBEsol": 111.0, "LDA": 116.0, "HSE06": 126.0}], "agreement": {"margin": 10.0, "all methods": {"on_each_member's_sign": {"agree": 6, "disagree": 0}, "on_each_pair's_order": {"agree": 14, "disagree": 0, "too_close_to_tell": 1}}, "r²SCAN against r²SCAN+rVV10": {"on_each_member's_sign": {"agree": 6, "disagree": 0}, "on_each_pair's_order": {"agree": 14, "disagree": 0, "too_close_to_tell": 1}, "mean_difference": 1.33, "mean_absolute_difference_as_percent_of_the_mean_size": 0.8, "mean_absolute_difference_in_changes_between_members_as_percent_of_their_mean_size": 1.2}, "PBEsol against r²SCAN+rVV10": {"on_each_member's_sign": {"agree": 6, "disagree": 0}, "on_each_pair's_order": {"agree": 14, "disagree": 0, "too_close_to_tell": 1}, "mean_difference": -15.7, "mean_absolute_difference_as_percent_of_the_mean_size": 9.1, "mean_absolute_difference_in_changes_between_members_as_percent_of_their_mean_size": 6.8}, "LDA against r²SCAN+rVV10": {"on_each_member's_sign": {"agree": 6, "disagree": 0}, "on_each_pair's_order": {"agree": 14, "disagree": 0, "too_close_to_tell": 1}, "mean_difference": -8.33, "mean_absolute_difference_as_percent_of_the_mean_size": 4.8, "mean_absolute_difference_in_changes_between_members_as_percent_of_their_mean_size": 2.5}, "HSE06 against r²SCAN+rVV10": {"on_each_member's_sign": {"agree": 6, "disagree": 0}, "on_each_pair's_order": {"agree": 14, "disagree": 0, "too_close_to_tell": 1}, "mean_difference": -0.333, "mean_absolute_difference_as_percent_of_the_mean_size": 0.8, "mean_absolute_difference_in_changes_between_members_as_percent_of_their_mean_size": 2.2}}}]}